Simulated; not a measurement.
{"material": "Im-3m Mo(110) on P4/nmm BiOCl(001)", "family": "metals on semiconductors and insulators", "design": {"substrate": "BiOCl", "film": "Mo", "fit": 1}, "method": "One abrupt interface between two stoichiometric slabs in vacuum, at 0 K, with the film strained to the substrate. Indices are on the axes of each space group's standard setting. Each crystal was relaxed beforehand in r²SCAN+rVV10 in VASP. The learned potential PET-MAD ranked its faces and endings, and with D3 chose the arrangement, and but for magnetic metals and some other magnets set the film's thinning and inner displacements and each slab's far face, which DFT holds as they are. r²SCAN+rVV10 in our DFT code (PAW, 480 eV, dipole correction) relaxed up to 6 Å on each side of the interface, and the same atoms of each slab alone, for up to three pairs of endings. The values are those of the pair with the highest work of separation less the cost of its two cuts, which is the potential's less what the bare slabs gain in DFT. Band edges are those of the unstrained bulk crystals in HSE06, plus any spin–orbit shift, lined up by the atoms' potentials in each slab's middle, and followed to the interface along any field there. The spin–orbit shifts of BiOCl are HSE06's own, on that build. They're how far the whole zone's edges move, against the mean potential, when the coupling is turned on.", "check_against_measurements": {"summary": "The barriers were compared with published measurements on 249 pairs, whatever face was measured and with a pair's two barriers related by its measured gap, and were 0.45 eV off for electrons and 0.53 for holes (root mean square), with the largest misses on wide gaps. Their differences between two substrates under one metal beat predicting none, though for electrons only narrowly without the gaps of over 5 eV, but those between two metals on one substrate didn't: they were 0.44 eV off against 0.38, though 70% of those measured at 0.2 eV or more had the right sign. The works were compared with those of 62 pairs, mostly from liquid drops on ceramics or glass and then raised by 28% (the median by which the solid metals' calculated surface energies exceed their liquids' measured surface tensions), and were 0.76 J/m² too high on average, most of all on nitrides, SiC and diamond, and their differences were worse than predicting none (1.04 against 0.54 J/m²). The dipole is unchecked. Where two metals' barriers were calculated to differ by 0.65 eV or more, the measured difference was typically a third of that, so a ranking of metals is the calculation's, and may not hold in real contacts. The 25 electron barriers that were calculated at 0.6 eV or less, with 1.5 eV or more for holes, were 0.5 eV too low on average. About a fifth of the library was added after this comparison: most of its magnets, ordered alloys and semimetals, every crystal of over 24 atoms, and those with Pr, Nd or a noble gas. Eleven electron barriers with those metals, seven of them Cr's, were then 0.77 eV off, or 0.43 without Cr on BN, which was 2.2 eV too low. Three more were stopped unfinished.", "properties": {"electron barrier": {"bar": "missed, with an error in a change of substrate of 0.63 eV, against a bar of 0.40 and 1.31 for predicting no change", "least_change_taken_as_resolved": "0.65 eV"}, "hole barrier": {"bar": "missed, with an error in a change of substrate of 0.80 eV, against a bar of 0.40 and 1.71 for predicting no change", "least_change_taken_as_resolved": "0.8 eV"}}, "failed": {"a barrier's change between two metals on one substrate": "an error of 0.44 eV, against a bar of 0.40 and 0.38 for predicting no change", "work of separation": "an error in a change of 1.04 J/m², against a bar of 0.45 and 0.54 for predicting no change"}}, "known_limit": "Against measurements of liquid metals on crystals with a gap, this method's works of separation did worse than predicting no change. They are those of ideal, clean faces, and can be many times the measured ones, above all on diamond, SiC and nitrides.", "warnings": ["Nothing tests how far the two crystals would react in time, or whether this interface could be grown. Other faces, endings or oxygen contents can give very different values."], "caution": "Some of these results are doubtful; see the notes after them.", "substrate": {"formula": "BiOCl", "space_group": "P4/nmm", "lattice_lengths_A": [3.893, 3.893, 7.352], "face": "(001)", "cells_in_the_ending": 1, "outer_planes_before_relaxing": "Cl, Bi at 1.3 Å, O₂ at 2.6 Å", "on_the_relaxed_bare_face": "each element's outermost atom lies at a depth of 0.0 Å for Cl, 1.4 Å for Bi and 2.6 Å for O", "hse06_gap_eV": 3.24, "r2scan_rvv10_gap_without_spin_orbit_coupling_eV": 3.0, "spin_orbit_coupling_included": true, "bare_ionisation_energy_eV": 8.23, "bare_electron_affinity_eV": 4.98}, "film": {"formula": "Mo", "space_group": "Im-3m", "lattice_lengths_A": [3.149, 3.149, 3.149], "face": "(110)", "cells_in_the_ending": 1, "outer_planes_before_relaxing": "Mo, Mo at 2.2 Å", "note": "The lattice lengths are the unstrained crystal's, and the bare levels the strained film's.", "bare_work_function_eV": 4.76}, "fit": "9 cells of Mo(110) on 4 of BiOCl(001), with [1-1-1] along [100], in 60.6 Å² and 126 atoms; the film is strained by +0.9% and −4.8% in the plane and +1.3% along its normal", "values": {"electron_barrier_eV": null, "hole_barrier_eV": null, "work_of_separation_J_per_m2": 0.71, "shortest_distance_across_A": 2.52, "interface_dipole_eV": null}, "standard_errors": {"electron_barrier_eV": null, "hole_barrier_eV": null, "interface_dipole_eV": null}, "definitions": {"electron_barrier_eV": "The substrate's conduction edge less the Fermi level.", "hole_barrier_eV": "The Fermi level less the substrate's valence edge.", "work_of_separation_J_per_m2": "The energy to part the interface into two relaxed slabs, with the film still strained.", "shortest_distance_across_A": "The shortest distance between an atom of the substrate and one of the film.", "interface_dipole_eV": "How far joining raises the film's levels against the substrate's, from where a common vacuum level puts them.", "standard_errors": "Rough allowances for tied endings, a field in a slab, charge in r²SCAN's bands or a semimetal's gap on the k-mesh. They aren't statistical, and leave out the method's own error."}, "search": ["the learned potential PET-MAD, with D3's dispersion, relaxed 32 placings, and has a work of separation of 0.96 J/m² for this one", "BiOCl ends, before relaxing and in one cell of its face, in Cl, Bi at 1.3 Å, O₂ at 2.6 Å"], "other_endings": [], "bonding": "shortest distance across 2.52 Å (Mo–Cl, the film's atom first); contacts within 1.17 times their covalent radii and 0.7 Å of both atoms' shortest: Mo–Cl 13.2 per nm² at 2.52–2.83 Å", "structure": {"cell_A": [[7.786, 0.0, 0.0], [0.0, 7.786, 0.0], [0.0, 0.0, 48.0]], "symbols": "Cl Bi O O Bi Cl Cl Bi O O Bi Cl Cl Bi O O Bi Cl Cl Bi O O Bi Cl Cl Bi O O Bi Cl Cl Bi O O Bi Cl Cl Bi O O Bi Cl Cl Bi O O Bi Cl Cl Bi O O Bi Cl Cl Bi O O Bi Cl Cl Bi O O Bi Cl Cl Bi O O Bi Cl Mo Mo Mo Mo Mo Mo Mo Mo Mo Mo Mo Mo Mo Mo Mo Mo Mo Mo Mo Mo Mo Mo Mo Mo Mo Mo Mo Mo Mo Mo Mo Mo Mo Mo Mo Mo Mo Mo Mo Mo Mo Mo Mo Mo Mo Mo Mo Mo Mo Mo Mo Mo Mo Mo", "substrate_atoms": 72, "positions_from_the_learned_potential_A": [[1.95, 0.0, 7.37], [7.78, 1.95, 8.74], [7.78, 0.0, 10.0], [1.94, 1.95, 10.0], [1.94, 0.0, 11.25], [0.0, 1.95, 12.58], [1.95, 0.0, 14.76], [0.0, 1.95, 16.09], [0.0, 0.0, 17.35], [1.95, 1.95, 17.35], [1.95, 0.0, 18.61], [0.0, 1.95, 19.94], [1.95, 0.0, 22.11], [0.0, 1.95, 23.34], [0.01, 0.01, 24.63], [1.96, 1.95, 24.68], [1.94, 7.78, 25.86], [7.72, 2.02, 27.31], [1.95, 3.9, 7.37], [7.78, 5.84, 8.74], [7.78, 3.9, 10.0], [1.94, 5.84, 10.0], [1.94, 3.9, 11.25], [0.0, 5.84, 12.58], [1.95, 3.89, 14.76], [0.0, 5.84, 16.09], [0.0, 3.89, 17.35], [1.95, 5.84, 17.35], [1.95, 3.89, 18.61], [0.0, 5.84, 19.94], [1.95, 3.89, 22.11], [0.01, 5.84, 23.32], [0.01, 3.89, 24.66], [1.93, 5.83, 24.65], [1.95, 3.9, 25.85], [7.72, 5.85, 27.27], [5.84, 0.0, 7.37], [3.89, 1.95, 8.74], [3.89, 0.0, 10.0], [5.84, 1.95, 10.0], [5.84, 0.0, 11.25], [3.89, 1.95, 12.58], [5.84, 0.0, 14.76], [3.89, 1.95, 16.09], [3.89, 0.0, 17.35], [5.84, 1.95, 17.35], [5.84, 0.0, 18.61], [3.89, 1.95, 19.94], [5.84, 0.0, 22.11], [3.89, 1.94, 23.34], [3.89, 0.02, 24.63], [5.83, 1.95, 24.64], [5.86, 7.78, 25.82], [4.06, 1.76, 27.53], [5.84, 3.9, 7.37], [3.89, 5.84, 8.74], [3.89, 3.9, 10.0], [5.84, 5.84, 10.0], [5.84, 3.9, 11.25], [3.89, 5.84, 12.58], [5.84, 3.89, 14.76], [3.89, 5.84, 16.09], [3.89, 3.89, 17.35], [5.84, 5.84, 17.35], [5.84, 3.89, 18.61], [3.89, 5.84, 19.94], [5.84, 3.89, 22.11], [3.88, 5.85, 23.33], [3.88, 3.88, 24.64], [5.85, 5.83, 24.61], [5.83, 3.91, 25.83], [3.89, 5.87, 27.03], [6.3, 2.07, 40.63], [7.17, 3.37, 38.45], [6.3, 2.07, 36.2], [7.16, 3.37, 33.96], [6.31, 2.08, 31.68], [7.1, 3.34, 29.51], [7.16, 7.26, 40.63], [0.25, 0.78, 38.45], [7.17, 7.26, 36.2], [0.25, 0.78, 33.96], [7.18, 7.25, 31.68], [0.31, 0.79, 29.5], [3.7, 2.07, 40.63], [4.57, 3.37, 38.45], [3.71, 2.07, 36.2], [4.57, 3.37, 33.96], [3.72, 2.07, 31.73], [4.57, 3.37, 29.52], [4.57, 7.26, 40.63], [5.44, 0.78, 38.45], [4.57, 7.26, 36.2], [5.44, 0.77, 33.96], [4.58, 7.27, 31.68], [5.44, 0.72, 29.54], [5.43, 4.67, 40.63], [6.3, 5.97, 38.45], [5.44, 4.67, 36.2], [6.3, 5.97, 33.95], [5.42, 4.69, 31.67], [6.3, 6.01, 29.49], [1.11, 2.07, 40.63], [1.98, 3.37, 38.45], [1.11, 2.07, 36.2], [1.97, 3.38, 33.97], [1.1, 2.06, 31.71], [1.97, 3.43, 29.63], [1.97, 7.26, 40.63], [2.84, 0.78, 38.45], [1.98, 7.26, 36.2], [2.85, 0.77, 33.97], [1.99, 7.24, 31.69], [2.82, 0.78, 29.54], [2.84, 4.67, 40.63], [3.71, 5.97, 38.45], [2.84, 4.67, 36.2], [3.71, 5.97, 33.97], [2.84, 4.67, 31.7], [3.69, 5.97, 29.45], [0.24, 4.67, 40.63], [1.11, 5.97, 38.45], [0.25, 4.67, 36.2], [1.11, 5.97, 33.96], [0.22, 4.68, 31.69], [1.13, 5.96, 29.49]], "relaxed_positions_A": [[1.95, 0.0, 7.37], [7.78, 1.95, 8.74], [7.78, 0.0, 10.0], [1.94, 1.95, 10.0], [1.94, 0.0, 11.25], [0.0, 1.95, 12.58], [1.95, 0.0, 14.76], [0.0, 1.95, 16.09], [0.0, 0.0, 17.35], [1.95, 1.95, 17.35], [1.95, 0.0, 18.61], [0.0, 1.95, 19.94], [1.95, 0.0, 22.11], [0.0, 1.96, 23.44], [0.01, 0.01, 24.68], [1.96, 1.95, 24.73], [1.95, 7.79, 25.92], [7.71, 1.96, 27.36], [1.95, 3.9, 7.37], [7.78, 5.84, 8.74], [7.78, 3.9, 10.0], [1.94, 5.84, 10.0], [1.94, 3.9, 11.25], [0.0, 5.84, 12.58], [1.95, 3.89, 14.76], [0.0, 5.84, 16.09], [0.0, 3.89, 17.35], [1.95, 5.84, 17.35], [1.95, 3.89, 18.61], [0.0, 5.84, 19.94], [1.95, 3.89, 22.11], [0.01, 5.84, 23.43], [-0.0, 3.89, 24.72], [1.94, 5.85, 24.7], [1.94, 3.89, 25.97], [7.77, 5.87, 27.29], [5.84, 0.0, 7.37], [3.89, 1.95, 8.74], [3.89, 0.0, 10.0], [5.84, 1.95, 10.0], [5.84, 0.0, 11.25], [3.89, 1.95, 12.58], [5.84, 0.0, 14.76], [3.89, 1.95, 16.09], [3.89, 0.0, 17.35], [5.84, 1.95, 17.35], [5.84, 0.0, 18.61], [3.89, 1.95, 19.94], [5.84, 0.0, 22.11], [3.89, 1.95, 23.43], [3.89, 0.02, 24.68], [5.83, 1.95, 24.69], [5.86, 7.79, 25.91], [4.07, 1.76, 27.54], [5.84, 3.9, 7.37], [3.89, 5.84, 8.74], [3.89, 3.9, 10.0], [5.84, 5.84, 10.0], [5.84, 3.9, 11.25], [3.89, 5.84, 12.58], [5.84, 3.89, 14.76], [3.89, 5.84, 16.09], [3.89, 3.89, 17.35], [5.84, 5.84, 17.35], [5.84, 3.89, 18.61], [3.89, 5.84, 19.94], [5.84, 3.89, 22.11], [3.89, 5.85, 23.44], [3.89, 3.88, 24.72], [5.85, 5.83, 24.68], [5.83, 3.9, 25.92], [3.88, 5.89, 27.14], [6.27, 2.05, 40.84], [7.14, 3.35, 38.66], [6.27, 2.05, 36.41], [7.14, 3.35, 34.16], [6.27, 2.05, 31.88], [7.12, 3.34, 29.71], [7.14, 7.24, 40.84], [0.22, 0.75, 38.66], [7.14, 7.24, 36.41], [0.21, 0.75, 34.16], [7.14, 7.24, 31.88], [0.26, 0.82, 29.69], [3.68, 2.05, 40.84], [4.54, 3.35, 38.66], [3.68, 2.05, 36.41], [4.55, 3.36, 34.16], [3.68, 2.06, 31.91], [4.52, 3.31, 29.72], [4.54, 7.24, 40.84], [5.41, 0.75, 38.66], [4.54, 7.24, 36.41], [5.41, 0.75, 34.16], [4.54, 7.24, 31.88], [5.43, 0.71, 29.72], [5.41, 4.65, 40.84], [6.27, 5.95, 38.66], [5.41, 4.65, 36.41], [6.27, 5.95, 34.16], [5.41, 4.66, 31.88], [6.28, 5.96, 29.7], [1.08, 2.05, 40.84], [1.95, 3.35, 38.66], [1.08, 2.05, 36.41], [1.95, 3.35, 34.17], [1.08, 2.04, 31.91], [1.94, 3.39, 29.77], [1.95, 7.24, 40.84], [2.81, 0.75, 38.66], [1.95, 7.24, 36.41], [2.82, 0.75, 34.16], [1.95, 7.24, 31.88], [2.82, 0.81, 29.72], [2.81, 4.65, 40.84], [3.68, 5.95, 38.66], [2.81, 4.65, 36.41], [3.68, 5.95, 34.17], [2.82, 4.65, 31.89], [3.67, 5.95, 29.64], [0.22, 4.65, 40.84], [1.08, 5.95, 38.66], [0.22, 4.65, 36.41], [1.09, 5.94, 34.16], [0.22, 4.65, 31.89], [1.08, 5.92, 29.68]], "largest_force_eV_per_A": 0.04}, "notes_on_the_results": {"warnings": ["The Fermi level has reached r²SCAN's own conduction band, whose carriers hold it back, so the barriers are less sure. The edges are read just behind the relaxed atoms.", "The comparison with measurements had no search of the whole zone, and took every spin–orbit shift from r²SCAN, so it doesn't test how the edges of BiOCl are found here."], "why_null": "Values of electron_barrier_eV, hole_barrier_eV and interface_dipole_eV that aren't known to be sound are left out."}, "run_times": ["structure search with the learned potential PET-MAD and D3 (126 atoms): 292 s on 16 vCPUs (AMD EPYC).", "r²SCAN+rVV10 potentials and edges of a bulk crystal in our DFT code (6 atoms): 4 s on 16 vCPUs (AMD EPYC).", "HSE06 band edges of a bulk crystal in our DFT code (6 atoms): 6 s on 16 vCPUs (AMD EPYC).", "r²SCAN+rVV10 relaxation of a slab in our DFT code, 3 runs (54 to 126 atoms): 27 to 318 s each on 16 vCPUs (Intel Xeon).", "r²SCAN+rVV10 single point of a slab in our DFT code, 3 runs (54 to 126 atoms): 59 to 270 s each on 16 vCPUs (AMD EPYC, Intel Xeon).", "HSE06 band edges of BiOCl, at listed points and over the zone, in our DFT code (6 atoms): 12 s on 16 vCPUs (AMD EPYC).", "HSE06 band edges of BiOCl over the zone, without and with spin–orbit coupling, each started from r²SCAN, in our DFT code (6 atoms): 32 s on 16 vCPUs (Intel Xeon)."]}